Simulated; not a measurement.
{"formula": "Fr3NaCl4", "space_group": "Amm2", "property": "effective masses", "method": {"name": "r²SCAN+rVV10 without spin–orbit coupling or phonons, as the bare bands' conductivity masses, averaged over each edge's carriers at 300 K", "program": "The DFT code and BoltzTraP2 26.3.1"}, "notes": ["A carrier's mass is the harmonic mean over directions.", "The distance to the next band is the least at one k-point, among the states within 0.1 eV of the edge.", "Spin–orbit coupling on its heavy atoms can change the masses markedly.", "Coordinates of k are in the reciprocal axes of the conventional cell.", "The remaining notes are on the crystal's structure and ground state.", "Nearly all the compounds of Fr from which the hull is built are copies of like elements' compounds, so a missing competing phase is likelier than usual.", "The gap of a halide in r²SCAN+rVV10 is typically 25 to 35% too narrow, by our tests.", "With spin–orbit coupling a gap in r²SCAN+rVV10 is usually too narrow, so it needn't be nearer the real one than the gap without."], "caution": "Some of these results are doubtful; see the notes after them.", "structure": {"cell": {"a": 10.777, "b": 4.334, "c": 12.833}, "sites": [["Fr", "2a", 0, 0, 0], ["Fr", "4c", 0.2606, 0, 0.231], ["Na", "2b", 0.5, 0, 0.452], ["Cl", "2a", 0, 0, 0.73], ["Cl", "2b", 0.5, 0, 0.8205], ["Cl", "4c", 0.2643, 0, 0.5114]], "relaxed_in": "r²SCAN+rVV10", "starting_structure": "a guess, made by putting other elements into another crystal's structure, with its cell estimated from like compounds, by learned potentials and a fit to DFT's volumes"}, "values": {"electron_mass_mₑ": 0.41, "electron_masses_by_direction_mₑ": {"along a": 0.39, "along b": 0.41, "along c": 0.41}, "electron_density_of_states_mass_mₑ": 0.4, "effective_density_of_conduction_states_at_300_K_per_cm3": 6.3e+18, "conduction_bottom_at": "Γ", "distance_to_the_next_conduction_band_eV": 1.27, "hole_mass_mₑ": 5.8, "hole_masses_by_direction_mₑ": {"along b": 4.2, "along c": 4.2, "along a": 26}, "hole_density_of_states_mass_mₑ": 13, "effective_density_of_valence_states_at_300_K_per_cm3": 1.1e+21, "valence_top_at": "zone-boundary point k = (0.5, 0, 1)", "distance_to_the_next_valence_band_eV": 0.0}, "ground_state": {"method": "r²SCAN+rVV10", "program": "dft", "energy_above_hull_meV_per_atom": 79, "magnetic_order": "none"}, "notes_on_the_results": {"notes": ["The valence band comes within 0.02 eV of its top at Γ too."], "on_the_method": {"known_error": "We have no test on bands as narrow as its holes', whose masses depend strongly on the functional, and whose real carriers often hop as small polarons, while in our tests the electrons' masses of 12 semiconductors were 8% off HSE06's."}}, "run_times": {"this_property": ["r²SCAN+rVV10 single point with band energies, 2 runs (8 atoms, 48 k-points): 46 s (bands at 50 k-points) and 48 s (bands at 21 k-points) on 4 vCPUs (Intel Xeon).", "r²SCAN+rVV10 single point with band energies, 4 runs (8 atoms, 48 k-points): from 34 s (bands at 126 k-points) to 93 s (bands at 320 k-points) on 16 vCPUs (Intel Xeon), summing to 4.2 min.", "BoltzTraP2, band interpolation and Boltzmann transport (8 atoms, 9 bands, 422 irreducible k-points): 17 s on 4 vCPUs (AMD EPYC).", "Together these used 74 vCPU-minutes."]}}